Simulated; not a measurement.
{"material": "amorphous Sb₂₃As₁₂Se₆₅", "family": "chalcogenide glasses", "design": {"Ge": 0, "As": 12, "Sb": 23, "Si": 0, "Ga": 0, "chalcogens": {"Se": 100}}, "nominal_atomic_percent": {"Sb": 23, "As": 12, "Se": 65.0}, "method": "One small cell of this glass. Two learned potentials were used, both NEPs fitted to r²SCAN-D3. The second is the first, fitted further with 1,739 structures of Sb with S, Se or Te. The second quenched this cell from the melt, at the density of its own larger glasses. The first's quench, which is also among the runs, only gave the glass's own record its density. r²SCAN-D3 in the DFT code relaxed the atoms without spin, with the volume held, and HSE06 was run on the result. A gap lies between a cell's highest filled and lowest empty levels at Γ. The gap without tail states leaves about four orbitals per hundred atoms out of each band. The formation energy is from the elements' crystals, with no correction. The quench is many orders of magnitude faster than any real melt's, and the glass has no hydrogen or pores, so a deposited film may be denser or lighter. This composition may crystallise or unmix when it is really melted. The potentials' structures are approximate, which can leave the gaps a little too narrow, and the second's haven't been compared with measurements. No glass with Sb and without Ge was compared with measurements.", "check_against_measurements": "None of these values has been checked against measurements.", "atoms_in_the_cell": {"As": 10, "Sb": 18, "Se": 52}, "shows_crystalline_order": false, "formation_energy_ev_per_atom": -0.111, "r2scan_gap_ev": null, "r2scan_gap_without_tail_states_ev": 1.668, "hse06_gap_ev": null, "hse06_gap_without_tail_states_ev": 2.117, "relaxation": {"converged": true, "largest_force_left_ev_per_angstrom": 0.03}, "structure_from_the_learned_potential": {"cubic_cell_side_angstrom": 13.386, "positions_angstrom": {"As": [[12.505, 1.031, 2.248], [11.511, 3.995, 8.847], [12.644, 4.389, 3.991], [0.279, 10.829, 2.053], [10.855, 10.94, 0.007], [11.027, 9.991, 7.93], [4.935, 3.016, 11.613], [10.558, 9.712, 11.288], [7.431, 7.059, 1.975], [12.953, 7.956, 5.535]], "Sb": [[3.739, 8.597, 2.674], [4.655, 10.884, 10.33], [5.84, 1.044, 1.222], [6.696, 10.086, 4.683], [10.451, 4.687, 0.437], [7.122, 10.025, 13.009], [4.785, 12.884, 7.09], [8.017, 3.221, 8.345], [2.797, 3.618, 1.082], [9.756, 0.069, 7.196], [0.719, 10.428, 9.938], [12.879, 2.484, 12.069], [2.22, 1.89, 9.177], [5.199, 7.579, 8.882], [2.616, 6.124, 6.112], [0.671, 7.376, 0.838], [1.522, 13.166, 4.8], [8.647, 6.963, 9.977]], "Se": [[9.473, 4.385, 10.313], [5.241, 3.463, 1.963], [8.795, 12.076, 12.992], [12.262, 1.808, 9.581], [11.842, 12.271, 3.089], [12.261, 12.752, 12.41], [2.993, 5.642, 12.67], [6.346, 6.148, 10.75], [3.498, 8.582, 10.634], [2.339, 9.399, 0.537], [6.836, 1.704, 12.302], [11.946, 2.073, 4.366], [1.045, 12.014, 12.021], [12.833, 4.404, 1.554], [4.86, 11.491, 12.821], [10.477, 5.558, 3.994], [12.389, 8.804, 2.271], [10.44, 2.273, 12.943], [12.169, 11.866, 8.925], [9.205, 4.102, 2.669], [12.673, 8.6, 11.155], [1.645, 10.639, 4.014], [12.805, 5.105, 11.469], [10.233, 3.271, 6.926], [8.893, 11.02, 7.604], [1.521, 0.808, 2.372], [7.666, 0.714, 5.701], [4.821, 2.125, 9.351], [5.34, 7.446, 0.868], [5.432, 7.712, 5.048], [9.534, 7.696, 6.45], [2.029, 6.429, 2.862], [1.929, 2.702, 6.676], [8.403, 0.82, 9.263], [1.69, 5.053, 10.78], [6.618, 5.986, 4.003], [5.239, 10.868, 2.719], [7.889, 6.343, 7.376], [3.133, 1.751, 12.595], [1.506, 8.314, 6.906], [8.306, 1.132, 2.194], [2.344, 12.859, 8.149], [0.554, 4.618, 6.935], [7.098, 9.981, 10.344], [4.656, 10.349, 6.711], [8.255, 12.832, 3.806], [8.416, 9.08, 2.716], [4.073, 0.308, 4.737], [11.961, 10.154, 5.721], [11.614, 6.767, 7.177], [9.446, 7.994, 12.543], [3.893, 5.441, 8.274]]}}, "structure_relaxed_by_dft": {"cubic_cell_side_angstrom": 13.386, "positions_angstrom": {"As": [[12.458, 0.787, 2.326], [11.248, 4.136, 8.797], [13.048, 4.125, 3.764], [0.159, 10.716, 2.341], [11.063, 10.822, 0.141], [10.766, 10.058, 8.0], [4.647, 3.14, 11.337], [10.746, 9.506, 11.456], [7.19, 6.489, 1.982], [13.282, 8.21, 5.835]], "Sb": [[3.769, 8.685, 2.414], [5.2, 11.15, 10.126], [5.523, 1.261, 0.995], [6.887, 10.011, 4.345], [10.306, 4.41, 0.797], [7.274, 9.924, 13.007], [4.885, 12.934, 6.891], [7.801, 3.463, 8.372], [2.654, 3.833, 1.072], [9.663, 0.352, 7.064], [0.461, 10.604, 9.852], [12.605, 2.443, 11.821], [2.177, 1.534, 8.883], [5.141, 7.615, 8.869], [2.581, 5.886, 6.496], [0.598, 7.389, 0.979], [1.649, 13.037, 4.662], [8.773, 7.302, 9.989]], "Se": [[9.297, 4.482, 10.318], [5.002, 3.576, 2.086], [8.946, 11.924, 0.085], [11.887, 1.891, 9.344], [11.872, 12.139, 3.515], [12.283, 12.842, 12.66], [2.801, 5.812, 12.605], [6.476, 6.405, 10.757], [3.697, 9.027, 10.507], [2.218, 9.406, 0.47], [6.703, 2.301, 12.316], [12.332, 1.937, 4.469], [1.014, 12.124, 11.92], [12.878, 4.055, 1.334], [5.221, 11.672, 12.655], [11.003, 5.402, 3.983], [12.3, 8.686, 2.589], [10.216, 2.181, 12.833], [11.575, 11.846, 9.465], [9.467, 3.798, 3.182], [12.968, 8.576, 11.333], [1.819, 10.36, 4.154], [12.567, 5.08, 11.465], [9.889, 3.548, 6.829], [8.913, 11.221, 7.071], [1.472, 0.4, 2.148], [7.517, 0.744, 5.562], [4.737, 1.592, 9.47], [5.289, 7.318, 0.769], [5.215, 7.889, 4.802], [9.77, 7.653, 6.139], [2.161, 6.544, 2.94], [2.156, 2.608, 6.492], [8.154, 0.96, 9.086], [1.464, 5.121, 10.768], [6.122, 5.893, 4.102], [5.288, 10.878, 2.506], [7.948, 6.82, 7.337], [2.993, 1.936, 12.617], [1.663, 8.093, 7.483], [7.989, 1.441, 1.946], [2.4, 12.538, 7.891], [0.551, 4.331, 7.012], [7.617, 10.097, 10.33], [5.083, 10.437, 6.532], [8.148, 13.114, 3.512], [8.396, 8.365, 2.718], [4.104, 0.422, 4.564], [12.48, 10.413, 6.329], [11.778, 6.92, 7.279], [9.561, 7.816, 12.693], [3.937, 5.315, 8.628]]}}, "notes_on_the_results": {"why_null": "Values of r2scan_gap_ev and hse06_gap_ev that aren't known to be sound are left out."}, "run_times": ["the first learned potential's quench at 0.5 K/ps in LAMMPS, 4 melts to a run, 4 runs (400 atoms): 4,198 to 4,885 s each on 4 vCPUs (AMD EPYC, Intel Xeon).", "the second learned potential's quench at 0.5 K/ps in LAMMPS, 16 melts to a run: 6,777 s on 16 vCPUs (AMD EPYC).", "the second learned potential's quench of small cells in LAMMPS, 6 cells to a run: 142 s on 8 vCPUs (AMD EPYC).", "r²SCAN-D3 relaxation of the atoms in the DFT code, 6 cells to a run: 900 s on 16 vCPUs (Intel Xeon).", "HSE06 single point, 6 cells to a run: 174 s on 16 vCPUs (AMD EPYC).", "r²SCAN-D3 single point, 6 cells to a run: 169 s on 16 vCPUs (Intel Xeon)."]}